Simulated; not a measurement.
{"material": "P-3m1 ZrTe₂(0001) on P4₂/nmc HfO₂(101)", "family": "metals on semiconductors and insulators", "design": {"substrate": "HfO2 P4_2/nmc", "film": "ZrTe2", "fit": 1}, "method": "One abrupt interface between two stoichiometric slabs in vacuum, at 0 K, with the film strained to the substrate. Indices are on the axes of each space group's standard setting. Each crystal was relaxed beforehand in r²SCAN+rVV10 in VASP. The learned potential PET-MAD ranked its faces and endings, and with D3 chose the arrangement, and but for magnetic metals and some other magnets set the film's thinning and inner displacements and each slab's far face, which DFT holds as they are. r²SCAN+rVV10 in our DFT code (PAW, 480 eV, dipole correction) relaxed up to 6 Å on each side of the interface, and the same atoms of each slab alone, for up to three pairs of endings. The values are those of the pair with the highest work of separation less the cost of its two cuts, which is the potential's less what the bare slabs gain in DFT. Band edges are those of the unstrained bulk crystals in HSE06, plus any spin–orbit shift from r²SCAN in VASP, lined up by the atoms' potentials in each slab's middle, and followed to the interface along any field there.", "check_against_measurements": {"summary": "The barriers were compared with published measurements on 249 pairs, whatever face was measured and with a pair's two barriers related by its measured gap, and were 0.45 eV off for electrons and 0.53 for holes (root mean square), with the largest misses on wide gaps. Their differences between two substrates under one metal beat predicting none, though for electrons only narrowly without the gaps of over 5 eV, but those between two metals on one substrate didn't: they were 0.44 eV off against 0.38, though 70% of those measured at 0.2 eV or more had the right sign. The works were compared with those of 62 pairs, mostly from liquid drops on ceramics or glass and then raised by 28% (the median by which the solid metals' calculated surface energies exceed their liquids' measured surface tensions), and were 0.76 J/m² too high on average, most of all on nitrides, SiC and diamond, and their differences were worse than predicting none (1.04 against 0.54 J/m²). The dipole is unchecked. Where two metals' barriers were calculated to differ by 0.65 eV or more, the measured difference was typically a third of that, so a ranking of metals is the calculation's, and may not hold in real contacts. The 25 electron barriers that were calculated at 0.6 eV or less, with 1.5 eV or more for holes, were 0.5 eV too low on average. About a fifth of the library was added after this comparison: most of its magnets, ordered alloys and semimetals, every crystal of over 24 atoms, and those with Pr, Nd or a noble gas. Eleven electron barriers with those metals, seven of them Cr's, were then 0.77 eV off, or 0.43 without Cr on BN, which was 2.2 eV too low. Three more were stopped unfinished.", "properties": {"electron barrier": {"bar": "missed, with an error in a change of substrate of 0.63 eV, against a bar of 0.40 and 1.31 for predicting no change", "least_change_taken_as_resolved": "0.65 eV"}, "hole barrier": {"bar": "missed, with an error in a change of substrate of 0.80 eV, against a bar of 0.40 and 1.71 for predicting no change", "least_change_taken_as_resolved": "0.8 eV"}}, "failed": {"a barrier's change between two metals on one substrate": "an error of 0.44 eV, against a bar of 0.40 and 0.38 for predicting no change", "work of separation": "an error in a change of 1.04 J/m², against a bar of 0.45 and 0.54 for predicting no change"}}, "known_limit": "Against measurements of liquid metals on crystals with a gap, this method's works of separation did worse than predicting no change. They are those of ideal, clean faces, and can be many times the measured ones, above all on diamond, SiC and nitrides.", "warnings": ["Nothing tests how far the two crystals would react in time, or whether this interface could be grown. Other faces, endings or oxygen contents can give very different values."], "caution": "Some of these results are doubtful; see the notes after them.", "substrate": {"formula": "HfO2", "space_group": "P4_2/nmc", "lattice_lengths_A": [3.564, 3.564, 5.152], "face": "(101)", "cells_in_the_ending": 1, "outer_planes_before_relaxing": "O₂, Hf₂ at 0.9 Å, O₂ at 1.6 Å, O₂ at 3.1 Å", "on_the_relaxed_bare_face": "each element's outermost atom lies at a depth of 0.0 Å for O and 0.8 Å for Hf", "hse06_gap_eV": 6.3, "r2scan_rvv10_gap_without_spin_orbit_coupling_eV": 5.16, "spin_orbit_coupling_included": true, "bare_ionisation_energy_eV": 8.32, "bare_electron_affinity_eV": 2.02}, "film": {"formula": "ZrTe2", "space_group": "P-3m1", "lattice_lengths_A": [3.989, 3.989, 6.779], "face": "(0001)", "cells_in_the_ending": 1, "outer_planes_before_relaxing": "Te, Zr at 1.8 Å", "on_the_relaxed_bare_face": "each element's outermost atom lies at a depth of 0.0 Å for Te and 1.7 Å for Zr", "note": "The lattice lengths are the unstrained crystal's, and the bare levels the strained film's.", "bare_work_function_eV": 5.12}, "fit": "3 cells of ZrTe₂(0001) on 2 of HfO₂(101), with [01-10] along [010], in 44.7 Å² and 102 atoms; the film is strained by +4.7% and +3.2% in the plane and −3.6% along its normal", "values": {"electron_barrier_eV": 3.16, "hole_barrier_eV": 3.14, "work_of_separation_J_per_m2": 0.31, "shortest_distance_across_A": 3.26, "interface_dipole_eV": -0.06}, "standard_errors": {"electron_barrier_eV": 0.13, "hole_barrier_eV": 0.13, "interface_dipole_eV": 0.13}, "definitions": {"electron_barrier_eV": "The substrate's conduction edge less the Fermi level.", "hole_barrier_eV": "The Fermi level less the substrate's valence edge.", "work_of_separation_J_per_m2": "The energy to part the interface into two relaxed slabs, with the film still strained.", "shortest_distance_across_A": "The shortest distance between an atom of the substrate and one of the film.", "interface_dipole_eV": "How far joining raises the film's levels against the substrate's, from where a common vacuum level puts them.", "standard_errors": "Rough allowances for tied endings, a field in a slab, charge in r²SCAN's bands or a semimetal's gap on the k-mesh. They aren't statistical, and leave out the method's own error."}, "search": ["the learned potential PET-MAD, with D3's dispersion, relaxed 32 placings, and has a work of separation of 0.32 J/m² for this one", "HfO₂ ends, before relaxing and in one cell of its face, in O₂, Hf₂ at 0.9 Å, O₂ at 1.6 Å, O₂ at 3.1 Å", "ZrTe₂ ends, before relaxing and in one cell of its face, in Te, Zr at 1.8 Å"], "other_endings": [], "bonding": "shortest distance across 3.26 Å (Te–O, the film's atom first); contacts within 1.17 times their covalent radii and 0.7 Å of both atoms' shortest: none", "structure": {"cell_A": [[-7.128, 0.0, 0.0], [-3.564, -6.265, 0.0], [0.0, 0.0, 46.08]], "symbols": "O O Hf Hf O O O O Hf Hf O O O O Hf Hf O O O O Hf Hf O O O O Hf Hf O O O O Hf Hf O O O O Hf Hf O O O O Hf Hf O O O O Hf Hf O O O O Hf Hf O O O O Hf Hf O O O O Hf Hf O O O O Hf Hf O O O O Hf Hf O O Te Zr Te Te Zr Te Te Zr Te Te Zr Te Te Zr Te Te Zr Te", "substrate_atoms": 84, "positions_from_the_learned_potential_A": [[-5.36, -0.58, 7.05], [-7.13, -4.03, 7.26], [-7.12, -1.74, 7.98], [-5.35, -4.96, 7.89], [-5.34, -2.62, 8.57], [-7.13, -6.15, 8.81], [-5.35, -4.76, 9.95], [-7.13, -2.0, 10.22], [-7.13, -5.99, 10.86], [-5.35, -2.88, 10.81], [-5.35, -0.59, 11.44], [-7.13, -4.12, 11.71], [-5.35, -2.7, 12.9], [-7.13, -6.24, 13.18], [-7.13, -3.96, 13.77], [-5.35, -0.83, 13.77], [-5.35, -4.82, 14.36], [-7.13, -2.1, 14.65], [-5.35, -0.67, 15.83], [-7.13, -4.22, 16.11], [-7.13, -1.94, 16.7], [-5.35, -5.07, 16.7], [-5.35, -2.79, 17.29], [-7.13, -0.07, 17.58], [-5.35, -4.91, 18.76], [-7.13, -2.19, 19.04], [-7.13, -6.17, 19.63], [-5.35, -3.04, 19.63], [-5.35, -0.76, 20.22], [-7.13, -4.31, 20.51], [-5.35, -2.89, 21.69], [-7.11, -0.14, 21.98], [-7.09, -4.13, 22.58], [-5.34, -1.03, 22.57], [-5.33, -5.02, 23.18], [-7.13, -2.26, 23.42], [-5.44, -0.82, 24.62], [-7.06, -4.35, 24.86], [-7.12, -2.05, 25.49], [-5.29, -5.35, 25.48], [-5.33, -2.91, 26.17], [-0.22, -0.26, 26.43], [-1.8, -0.58, 7.05], [-3.56, -4.03, 7.26], [-3.55, -1.74, 7.98], [-8.92, -4.96, 7.89], [-1.78, -2.62, 8.57], [-3.57, -6.15, 8.81], [-8.91, -4.76, 9.95], [-3.56, -2.0, 10.22], [-3.56, -5.99, 10.86], [-1.78, -2.88, 10.81], [-1.78, -0.59, 11.44], [-3.56, -4.12, 11.71], [-1.78, -2.7, 12.9], [-3.56, -6.24, 13.18], [-3.56, -3.96, 13.77], [-1.78, -0.83, 13.77], [-8.91, -4.82, 14.36], [-3.56, -2.1, 14.65], [-1.78, -0.67, 15.83], [-3.56, -4.22, 16.11], [-3.56, -1.94, 16.7], [-8.91, -5.07, 16.7], [-1.78, -2.79, 17.29], [-3.56, -0.07, 17.58], [-8.91, -4.91, 18.76], [-3.56, -2.19, 19.04], [-3.56, -6.17, 19.63], [-1.78, -3.04, 19.63], [-1.78, -0.76, 20.22], [-3.56, -4.31, 20.51], [-1.82, -2.89, 21.7], [-3.56, -0.17, 21.98], [-3.55, -4.14, 22.6], [-1.76, -1.01, 22.53], [-8.87, -4.97, 23.22], [-3.65, -2.27, 23.48], [-1.81, -0.89, 24.56], [-3.55, -4.45, 24.87], [-3.58, -2.06, 25.52], [-8.81, -5.2, 25.41], [-1.79, -3.04, 26.09], [-3.59, -0.17, 26.32], [-7.85, -4.22, 39.03], [-3.1, -4.23, 37.34], [-1.92, -2.13, 35.65], [-7.9, -4.19, 32.5], [-3.15, -4.23, 30.82], [-2.01, -2.1, 29.15], [-4.28, -2.14, 39.03], [-6.67, -2.15, 37.34], [-5.48, -0.05, 35.65], [-4.37, -2.14, 32.5], [-6.72, -2.12, 30.77], [-5.53, -0.01, 29.13], [-0.72, -0.05, 39.03], [-3.1, -0.06, 37.34], [-5.48, -4.22, 35.65], [-0.76, -0.05, 32.51], [-3.16, -0.05, 30.85], [-5.54, -4.26, 29.12]], "relaxed_positions_A": [[-5.36, -0.58, 7.05], [-7.13, -4.03, 7.26], [-7.12, -1.74, 7.98], [-5.35, -4.96, 7.89], [-5.34, -2.62, 8.57], [-7.13, -6.15, 8.81], [-5.35, -4.76, 9.95], [-7.13, -2.0, 10.22], [-7.13, -5.99, 10.86], [-5.35, -2.88, 10.81], [-5.35, -0.59, 11.44], [-7.13, -4.12, 11.71], [-5.35, -2.7, 12.9], [-7.13, -6.24, 13.18], [-7.13, -3.96, 13.77], [-5.35, -0.83, 13.77], [-5.35, -4.82, 14.36], [-7.13, -2.1, 14.65], [-5.35, -0.67, 15.83], [-7.13, -4.22, 16.11], [-7.13, -1.94, 16.7], [-5.35, -5.07, 16.7], [-5.35, -2.79, 17.29], [-7.13, -0.07, 17.58], [-5.35, -4.91, 18.76], [-7.13, -2.19, 19.04], [-7.13, -6.17, 19.63], [-5.35, -3.04, 19.63], [-5.35, -0.76, 20.22], [-7.13, -4.31, 20.51], [-5.35, -2.89, 21.7], [-7.11, -0.13, 21.97], [-7.08, -4.12, 22.58], [-5.34, -1.02, 22.57], [-5.33, -5.03, 23.17], [-7.13, -2.24, 23.42], [-5.43, -0.82, 24.62], [-7.06, -4.34, 24.84], [-7.11, -2.05, 25.49], [-5.29, -5.34, 25.47], [-5.33, -2.93, 26.15], [-0.21, -0.24, 26.42], [-1.8, -0.58, 7.05], [-3.56, -4.03, 7.26], [-3.55, -1.74, 7.98], [-8.92, -4.96, 7.89], [-1.78, -2.62, 8.57], [-3.57, -6.15, 8.81], [-8.91, -4.76, 9.95], [-3.56, -2.0, 10.22], [-3.56, -5.99, 10.86], [-1.78, -2.88, 10.81], [-1.78, -0.59, 11.44], [-3.56, -4.12, 11.71], [-1.78, -2.7, 12.9], [-3.56, -6.24, 13.18], [-3.56, -3.96, 13.77], [-1.78, -0.83, 13.77], [-8.91, -4.82, 14.36], [-3.56, -2.1, 14.65], [-1.78, -0.67, 15.83], [-3.56, -4.22, 16.11], [-3.56, -1.94, 16.7], [-8.91, -5.07, 16.7], [-1.78, -2.79, 17.29], [-3.56, -0.07, 17.58], [-8.91, -4.91, 18.76], [-3.56, -2.19, 19.04], [-3.56, -6.17, 19.63], [-1.78, -3.04, 19.63], [-1.78, -0.76, 20.22], [-3.56, -4.31, 20.51], [-1.81, -2.89, 21.7], [-3.56, -0.16, 21.97], [-3.55, -4.14, 22.6], [-1.76, -1.01, 22.53], [-8.87, -4.98, 23.21], [-3.64, -2.26, 23.47], [-1.81, -0.89, 24.56], [-3.55, -4.44, 24.85], [-3.58, -2.06, 25.5], [-8.8, -5.18, 25.4], [-1.78, -3.04, 26.09], [-3.58, -0.15, 26.31], [-7.89, -4.22, 39.13], [-3.15, -4.23, 37.44], [-1.97, -2.13, 35.76], [-7.93, -4.2, 32.57], [-3.18, -4.23, 30.85], [-2.02, -2.1, 29.2], [-4.33, -2.14, 39.13], [-6.71, -2.14, 37.44], [-5.53, -0.04, 35.76], [-4.38, -2.15, 32.56], [-6.75, -2.12, 30.83], [-5.55, -0.03, 29.17], [-0.76, -0.05, 39.13], [-3.15, -0.06, 37.44], [-5.53, -4.22, 35.76], [-0.78, -0.05, 32.57], [-3.19, -0.05, 30.93], [-5.58, -4.27, 29.16]], "largest_force_eV_per_A": 0.054}, "notes_on_the_results": {"warnings": ["ZrTe₂ has few states at its Fermi level, which its faces, strain or doping can therefore move, and it's calculated without spin–orbit coupling. On this k-mesh its slab shows a gap of 0.26 eV, within which that level is unsure, and the standard errors allow half of it."]}, "run_times": ["structure search with the learned potential PET-MAD and D3 (102 atoms): 199 s on 16 vCPUs (AMD EPYC).", "r²SCAN+rVV10 potentials and edges of a bulk crystal in our DFT code (6 atoms): 4 s on 16 vCPUs (AMD EPYC).", "HSE06 band edges of a bulk crystal in our DFT code (6 atoms): 7 s on 16 vCPUs (AMD EPYC).", "r²SCAN+rVV10 relaxation of a slab in our DFT code, 3 runs (18 to 102 atoms): 27 to 386 s each on 16 vCPUs (AMD EPYC).", "r²SCAN+rVV10 single point of a slab in our DFT code, 2 runs (84 to 102 atoms): 198 to 580 s each on 60 vCPUs (Intel Xeon).", "r²SCAN+rVV10 single point of a slab in our DFT code (18 atoms): 54 s on 16 vCPUs (AMD EPYC)."]}